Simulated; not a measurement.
{"series": "Sn clusters on Si(100)-(2×1), with one H on each dimer atom", "what_changes": "the number of atoms", "about": "These values are gathered from the members' own records, and the series may have further members that aren't given here. A pair of members is compared in the methods that have both. The methods disagree on it if two put it in opposite orders, each by more than any stated margin, and it's otherwise too close to tell if one is within that margin. Signs are counted likewise. A percentage is null where the mean size is within the margin. Agreement between methods doesn't show that they're right.", "quantities": [{"quantity": "heaped less flat, for the whole cluster (positive if flat is lower), in eV", "methods_and_checks": ["Slab DFT in our DFT code, on the lowest flat and heaped clusters that a search with learned potentials and DFT found. Each semilocal method relaxed those, and any hybrid's or VASP's values are single points. A positive binding is a gain. One that breaks or much stretches a bond of the slab counts as reacted, and is used only where no other was found, or where most clusters react. A cluster is heaped if an atom sits on top of others, or stands over 1.2 Å above one and clearly further from the slab, so an upright one counts. Any other is called flat, and can be tilted, puckered or even three-dimensional. Either may be a saddle. This method missed our own marks against measurements. In r²SCAN+rVV10, dimers' binding on metals had a median error of 47% (0.09 eV; always guessing the measured median gives 34%), too strong in 6 of 14, with the right sign in 10 of 11 changes over 0.1 eV. Lone atoms' binding, nearly all on metals, had a median error of 26% (0.53 eV; always guessing the measured median gives 15%), too strong in 21 of 26, with the right sign in 48 of 62 changes over 0.1 eV. Whether the flat cluster of six is the lower gave the observed wetting in 50 of 59 pairs, and wrongly said 'wets' in 9 and 'does not wet' in 0, while guessing that metals alone are wetted gets 50. No nitride, silica or passivated face was among these. The search can miss a form's lowest cluster, and the slab, its mesh or a sheet's cell can be too small. A search of twice the effort from another seed, on 25 random pairs whose surface mostly stays intact, ended over 0.1 eV lower for 8 of 129 structures and as much higher for 1 (by at most 1.2 eV, or 11% of that one's binding against free atoms). It found 6 forms that the first hadn't, and missed 3. With a denser mesh (and a metal one layer thicker) or a wider sheet, the binding per atom of 12 clusters of four against free atoms moved by at most 0.09 eV (2%). Heaped less flat moved by at most 0.11 eV (10% of its mean size), but for one case whose new search missed the lowest heap, by 2.0 eV."], "members": [{"member": "2 atoms", "note": "Its flat form's atoms differ in height by 1.5 Å, so that form isn't a level layer. A reacted structure lies 0.7 eV lower in r²SCAN+rVV10. Its own record lists doubts.", "r²SCAN+rVV10": 0.71, "PBEsol": 0.87, "rev-vdW-DF2": 0.7, "HSE06+D3(BJ)": 0.64}, {"member": "3 atoms", "note": "A reacted structure lies 1.1 eV lower in r²SCAN+rVV10. Its own record lists doubts.", "r²SCAN+rVV10": -0.42, "PBEsol": -0.74, "rev-vdW-DF2": -0.5}, {"member": "4 atoms", "note": "A reacted structure lies 0.4 eV lower in r²SCAN+rVV10. Its own record lists doubts.", "r²SCAN+rVV10": -0.11, "PBEsol": -0.2, "rev-vdW-DF2": -0.03, "HSE06+D3(BJ)": -0.17}, {"member": "5 atoms", "note": "Its flat form's atoms differ in height by 0.9 Å, so that form isn't a level layer. A reacted structure lies 0.6 eV lower in r²SCAN+rVV10. Its own record lists doubts.", "r²SCAN+rVV10": -0.97, "PBEsol": -1.18, "rev-vdW-DF2": -0.96}, {"member": "6 atoms", "note": "Its own record lists doubts.", "r²SCAN+rVV10": -1.74, "PBEsol": -1.97, "rev-vdW-DF2": -1.71, "HSE06+D3(BJ)": -1.68}], "agreement": {"margin": 0.05, "all methods": {"on_each_member's_sign": {"agree": 4, "disagree": 0, "too_close_to_tell": 1}, "on_each_pair's_order": {"agree": 10, "disagree": 0}}, "PBEsol against r²SCAN+rVV10": {"on_each_member's_sign": {"agree": 5, "disagree": 0}, "on_each_pair's_order": {"agree": 10, "disagree": 0}, "mean_difference": -0.138, "mean_absolute_difference_as_percent_of_the_mean_size": 25.6, "mean_absolute_difference_in_changes_between_members_as_percent_of_their_mean_size": 19.1}, "rev-vdW-DF2 against r²SCAN+rVV10": {"on_each_member's_sign": {"agree": 4, "disagree": 0, "too_close_to_tell": 1}, "on_each_pair's_order": {"agree": 10, "disagree": 0}, "mean_difference": 0.006, "mean_absolute_difference_as_percent_of_the_mean_size": 5.3, "mean_absolute_difference_in_changes_between_members_as_percent_of_their_mean_size": 6.3}, "HSE06+D3(BJ) against r²SCAN+rVV10": {"on_each_member's_sign": {"agree": 3, "disagree": 0}, "on_each_pair's_order": {"agree": 3, "disagree": 0}, "mean_difference": -0.0233, "mean_absolute_difference_as_percent_of_the_mean_size": 7.4, "mean_absolute_difference_in_changes_between_members_as_percent_of_their_mean_size": 5.3}}}, {"quantity": "binding of the last atom, against a lone adatom, in eV", "methods_and_checks": ["Slab DFT in our DFT code, on the lowest flat and heaped clusters that a search with learned potentials and DFT found. Each semilocal method relaxed those, and any hybrid's or VASP's values are single points. A positive binding is a gain. One that breaks or much stretches a bond of the slab counts as reacted, and is used only where no other was found, or where most clusters react. A cluster is heaped if an atom sits on top of others, or stands over 1.2 Å above one and clearly further from the slab, so an upright one counts. Any other is called flat, and can be tilted, puckered or even three-dimensional. Either may be a saddle. This method missed our own marks against measurements. In r²SCAN+rVV10, dimers' binding on metals had a median error of 47% (0.09 eV; always guessing the measured median gives 34%), too strong in 6 of 14, with the right sign in 10 of 11 changes over 0.1 eV. Lone atoms' binding, nearly all on metals, had a median error of 26% (0.53 eV; always guessing the measured median gives 15%), too strong in 21 of 26, with the right sign in 48 of 62 changes over 0.1 eV. Whether the flat cluster of six is the lower gave the observed wetting in 50 of 59 pairs, and wrongly said 'wets' in 9 and 'does not wet' in 0, while guessing that metals alone are wetted gets 50. No nitride, silica or passivated face was among these. The search can miss a form's lowest cluster, and the slab, its mesh or a sheet's cell can be too small. A search of twice the effort from another seed, on 25 random pairs whose surface mostly stays intact, ended over 0.1 eV lower for 8 of 129 structures and as much higher for 1 (by at most 1.2 eV, or 11% of that one's binding against free atoms). It found 6 forms that the first hadn't, and missed 3. With a denser mesh (and a metal one layer thicker) or a wider sheet, the binding per atom of 12 clusters of four against free atoms moved by at most 0.09 eV (2%). Heaped less flat moved by at most 0.11 eV (10% of its mean size), but for one case whose new search missed the lowest heap, by 2.0 eV."], "members": [{"member": "2 atoms", "note": "Its flat form's atoms differ in height by 1.5 Å, so that form isn't a level layer. A reacted structure lies 0.7 eV lower in r²SCAN+rVV10. Its own record lists doubts.", "r²SCAN+rVV10": 1.77, "PBEsol": 1.18, "rev-vdW-DF2": 1.64, "HSE06+D3(BJ)": 1.66}, {"member": "3 atoms", "note": "A reacted structure lies 1.1 eV lower in r²SCAN+rVV10. Its own record lists doubts.", "r²SCAN+rVV10": 1.51, "PBEsol": 1.11, "rev-vdW-DF2": 1.49}, {"member": "4 atoms", "note": "A reacted structure lies 0.4 eV lower in r²SCAN+rVV10. Its own record lists doubts.", "r²SCAN+rVV10": 2.3, "PBEsol": 1.85, "rev-vdW-DF2": 2.09}, {"member": "5 atoms", "note": "Its flat form's atoms differ in height by 0.9 Å, so that form isn't a level layer. A reacted structure lies 0.6 eV lower in r²SCAN+rVV10. Its own record lists doubts.", "r²SCAN+rVV10": 2.15, "PBEsol": 1.7, "rev-vdW-DF2": 1.99}, {"member": "6 atoms", "note": "Its own record lists doubts.", "r²SCAN+rVV10": 2.68, "PBEsol": 2.28, "rev-vdW-DF2": 2.48}], "agreement": {"margin": 0.05, "all methods": {"on_each_member's_sign": {"agree": 5, "disagree": 0}, "on_each_pair's_order": {"agree": 10, "disagree": 0}}, "PBEsol against r²SCAN+rVV10": {"on_each_member's_sign": {"agree": 5, "disagree": 0}, "on_each_pair's_order": {"agree": 10, "disagree": 0}, "mean_difference": -0.458, "mean_absolute_difference_as_percent_of_the_mean_size": 22.0, "mean_absolute_difference_in_changes_between_members_as_percent_of_their_mean_size": 15.0}, "rev-vdW-DF2 against r²SCAN+rVV10": {"on_each_member's_sign": {"agree": 5, "disagree": 0}, "on_each_pair's_order": {"agree": 10, "disagree": 0}, "mean_difference": -0.144, "mean_absolute_difference_as_percent_of_the_mean_size": 6.9, "mean_absolute_difference_in_changes_between_members_as_percent_of_their_mean_size": 15.7}}}]}